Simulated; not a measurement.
{"property": "local vibrational modes of a defect", "host": "monoclinic HfO₂", "formula": "HfO2", "defect": "Si on a site of Hf paired with a vacancy of Hf", "symbol": "Si_Hf–v_Hf", "charge": "-3", "space_group_of_the_host": "P2_1/c", "series": ["Local modes of Si on a site of Hf paired with another defect, in monoclinic HfO₂", "Local modes of Si_Hf–v_Hf in monoclinic HfO₂, by charge", "Local modes of Si_Hf–v_Hf(-3) across hosts"], "method": "Every value is calculated by DFT, and not measured, in the plane-wave PAW program VASP 6.6.1, and is in the meta-GGA r²SCAN unless it's under another method's name. The cell has 96 sites, on the lattice of r²SCAN in our DFT code, with one mean-value k-point, a cutoff of 500 eV and the PAW files Hf_sv_GW, O_GW_new and Si. Its charge has a uniform background, and its forces no correction for that. Each run began with a rough one in PBEsol, from neutral atoms, whose mismatch in charge can set off a BRMIX warning there. The form and spin that it starts from were the lowest at this charge in HSE06, in a search of many sites, shapes and spins in our DFT code, on an earlier build, in which this charge is stable for some Fermi levels. That leaves out states whose carrier spreads into the host's bands. Such a search misses a lower form in about 4% of cases. r²SCAN relaxed that start, and moved the light atom (Si#1) by ±0.02 Å along three axes. The other force constants began as the perfect supercell's in r²SCAN, with guessed springs for new bonds. Those that a local mode needs were then calculated, by further moves along it, until at least 95% of it lay along calculated moves. That analysis is by our own code. To compare methods, the screened hybrid HSE06 and the GGAs PBEsol and RPBE were each set to relax the defect in that cell, and to move it there along the highest of those modes, up to three (only the highest of a degenerate set), allowing for a small change in their shape. All keep that one lattice. Each method's own would change its values. There is no dispersion term, spin–orbit coupling, temperature or zero-point expansion of the lattice.", "lab_check": "For modes of heavier atoms, r²SCAN passed a check against 45 measured lines in semiconductors, with none in an oxide. It found no mode for one. Its harmonic values of the rest were 2.0% off on average and 9% at worst, and its changes between defects in one host were 8% off, with the right sign in 269 of the 270 that were over 3%. HSE06 was about 2% off, and PBEsol and RPBE 3 to 4% too low. Over both H and heavier atoms, 45 isotope shifts were 4.6% off. Most of the measured lines were read in abstracts, reviews and tables, and no mode in a gap of the host's bands was among them.", "known_error": "In 95 defects in oxides, nitrides and other crystals with wide gaps, a cell of about twice this size changed local modes by 0.5% on average and 2.6% at most, but for one that relaxed otherwise. A 2×2×2 k-mesh changed those of about 120 defects by 0.2% on average and 3% at most. Harder PAW files at 950 eV changed 115 defects' modes by 0.5% on average and 7% at most. Moving every atom changed three defects' by at most 0.2%. A mode near a band's edge can count as local in one cell and not in another, and one can be missed if it's weakly localised, above all in a gap, or if it lies mostly on a displaced neighbour. Under 1,000 cm⁻¹ HSE06's values, which come from its forces, are now and then rough. ", "definitions": "A local mode here lies outside the perfect crystal's phonon bands (over 1% above their top, or in a gap and 2.5% clear of them), and has at least 30% of its kinetic energy on the light atoms and their neighbours. The defect's other atoms may have modes of their own, which are given apart, and only where they were calculated and lie over 2% above the bands. The point group is that of the atoms within about 3 Å of the defect, to 0.05 Å. Modes that it makes degenerate are given as one, at their mean, since the cell's shape and its k-points can split them, and can lower the point group too. Wavenumbers are harmonic unless they're called anharmonic, and are for each element's commonest isotope. Whether a mode shows in infrared absorption or Raman scattering isn't calculated. A light atom's force constants and own wavenumbers are with every other atom held, along its three principal axes, and aren't lines of a spectrum. Its quartiles are those of the wavenumbers among which its kinetic energy along that axis is shared once all atoms move. Inside the host's bands these are rough, since they rest mostly on the perfect crystal's force constants, and are no sharp lines. A small v is a vacancy.", "notes": ["In the search this charge was stable over less than 0.15 eV of Fermi levels in HSE06, so it may not occur in equilibrium."], "structure_in_r²SCAN": {"shape": "One Si lies between the sites, with 4 O at 1.58 to 1.71 Å and 1 Hf at 2.84 Å. A 7-fold site of Hf is empty, 1.94 Å from the Si. A 7-fold site of Hf is empty, 1.85 Å from the Si. The two empty sites are 3.31 Å apart.", "point_group": "C1", "atoms_Å": {"Si#1": "0.000 0.000 0.000", "O#2": "0.149 -1.468 -0.559", "O#3": "-0.927 0.227 1.268", "O#4": "-0.410 1.040 -1.228", "O#5": "1.573 0.627 0.263", "Hf#6": "1.307 2.254 -1.131", "O#7": "-0.298 -2.684 2.088"}, "largest_force_left_eV/Å": 0.006}, "electrons_in_r²SCAN": {"net_spin_μB": 1, "moments_in_the_atoms'_spheres_μB": {"O#7": 0.7}, "least_gap_within_one_spin_at_the_k_point_eV": 1.14, "energies_of_other_net_spins_above_it_unrelaxed_eV": {"3 μB": 4.8}}, "top_of_the_host's_phonon_bands_in_r²SCAN": "820 cm⁻¹, from the force constants of a perfect cell of 144 sites. Those lack the long-range field of the longest longitudinal optical waves, which may lie higher, or in a gap. Without that field a gap among the optical bands can also close, and a mode in it then isn't listed.", "local_modes": [{"r²SCAN_wavenumber_cm⁻¹": 1096, "degeneracy": 1, "lies": "34% above the host's phonon bands", "motion": "It mainly stretches O#2–Si#1.", "shares_of_its_kinetic_energy": {"O#2": 0.53, "Si#1": 0.36, "O#3": 0.09}, "moves_for_a_longest_of_1": {"Si#1": "-0.20 0.48 0.34", "O#2": "0.18 -0.92 -0.34", "O#3": "0.25 -0.08 -0.33"}, "changes_of_bonds_with_those_moves": {"Si#1–O#2": 1.58, "Si#1–O#3": -0.88, "Si#1–Hf#6": -0.16}, "isotopes_in_r²SCAN": [{"change": "³⁰Si in place of ²⁸Si at Si#1", "wavenumber_cm⁻¹": 1083, "shift_cm⁻¹": -12.8}, {"change": "¹⁸O in place of ¹⁶O at O#2", "wavenumber_cm⁻¹": 1069, "shift_cm⁻¹": -26.8}], "by_method_cm⁻¹": {"r²SCAN": 1096, "HSE06": 1103, "PBEsol": 1071, "RPBE": 1074}, "methods'_range_as_%_of_their_mean": 3.0}, {"r²SCAN_wavenumber_cm⁻¹": 1018, "degeneracy": 1, "lies": "24% above the host's phonon bands", "motion": "It mainly stretches O#3–Si#1.", "shares_of_its_kinetic_energy": {"O#3": 0.57, "Si#1": 0.21, "O#2": 0.19}, "moves_for_a_longest_of_1": {"Si#1": "0.26 0.16 -0.33", "O#2": "0.14 -0.52 -0.19", "O#3": "-0.61 0.26 0.75"}, "changes_of_bonds_with_those_moves": {"Si#1–O#2": 0.57, "Si#1–O#3": 1.39, "Si#1–O#4": -0.28, "Si#1–O#5": -0.2, "Si#1–Hf#6": -0.39}, "isotopes_in_r²SCAN": [{"change": "³⁰Si in place of ²⁸Si at Si#1", "wavenumber_cm⁻¹": 1011, "shift_cm⁻¹": -6.9}, {"change": "¹⁸O in place of ¹⁶O at O#3", "wavenumber_cm⁻¹": 983, "shift_cm⁻¹": -34.4}], "by_method_cm⁻¹": {"r²SCAN": 1018, "HSE06": 1028, "PBEsol": 998, "RPBE": 987}, "methods'_range_as_%_of_their_mean": 4.1}, {"r²SCAN_wavenumber_cm⁻¹": 863, "degeneracy": 1, "lies": "5% above the host's phonon bands, but so near them that the longest longitudinal optical waves, which the cell lacks, may reach it", "motion": "It mainly stretches O#4–Si#1.", "shares_of_its_kinetic_energy": {"O#4": 0.61, "Si#1": 0.21, "O#5": 0.04, "O#3": 0.02}, "moves_for_a_longest_of_1": {"Si#1": "0.04 -0.32 0.30", "O#2": "0.07 -0.14 -0.06", "O#3": "-0.11 0.10 0.10", "O#4": "-0.27 0.60 -0.75", "O#5": "0.24 0.12 0.03"}, "changes_of_bonds_with_those_moves": {"Si#1–O#4": 1.43, "Si#1–O#5": 0.3, "Si#1–Hf#6": 0.35}, "isotopes_in_r²SCAN": [{"change": "³⁰Si in place of ²⁸Si at Si#1", "wavenumber_cm⁻¹": 857, "shift_cm⁻¹": -6.0}, {"change": "¹⁸O in place of ¹⁶O at O#4", "wavenumber_cm⁻¹": 834, "shift_cm⁻¹": -28.7}], "by_method_cm⁻¹": {"r²SCAN": 863, "HSE06": 874, "PBEsol": 840, "RPBE": 838}, "methods'_range_as_%_of_their_mean": 4.3}], "light_atoms_in_r²SCAN": [{"atom": "Si#1", "neighbours_Å": {"O#2": 1.578, "O#3": 1.587, "O#4": 1.661, "O#5": 1.714, "Hf#6": 2.841}, "principal_axes": [{"axis": "0.40 -0.68 -0.61", "force_constant_eV/Å²": 60.5, "own_wavenumber_cm⁻¹": 767, "quartiles_cm⁻¹": [440, 550, 1100]}, {"axis": "-0.38 -0.73 0.57", "force_constant_eV/Å²": 46.3, "own_wavenumber_cm⁻¹": 671, "quartiles_cm⁻¹": [400, 570, 860]}, {"axis": "0.84 0.00 0.55", "force_constant_eV/Å²": 26.2, "own_wavenumber_cm⁻¹": 505, "quartiles_cm⁻¹": [290, 380, 670]}]}], "bonds_by_method_Å": {"mean from Si#1 to O#2 and O#3": {"r²SCAN": 1.582, "HSE06": 1.58, "PBEsol": 1.591, "RPBE": 1.593}}, "host_crystal": {"primitive_cell_Å": ["5.1136 0.0000 -0.0068", "0.0000 5.1816 0.0000", "-0.8647 0.0000 5.2237"], "supercell_matrices": {"96 sites": [[0, 0, -2], [2, 0, 1], [-1, -2, 0]]}}, "run_times": ["r²SCAN relaxation, force constants and local modes, in VASP, in the small cell (95 atoms): 5,587 s on 32 vCPUs (Intel Xeon).", "HSE06 relaxation and displacements, in VASP, in the small cell (95 atoms): 11,631 s on 32 vCPUs (AMD EPYC).", "PBEsol relaxation and displacements, in VASP, in the small cell (95 atoms): 1,895 s on 32 vCPUs (AMD EPYC).", "RPBE relaxation and displacements, in VASP, in the small cell (95 atoms): 1,370 s on 32 vCPUs (Intel Xeon).", "r²SCAN single point at another spin, in VASP, in the small cell (95 atoms): 354 s on 32 vCPUs (Intel Xeon)."]}